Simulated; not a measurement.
{"material": "F-43m GaP(110) on Cmc2₁ Rb₂S₃(100)", "family": "junctions of semiconductors and insulators", "design": {"substrate": "Rb2S3", "film": "GaP", "fit": 1}, "method": "One abrupt interface between two stoichiometric slabs in vacuum, at 0 K, with the film strained to the substrate. Indices are on the axes of each space group's standard setting. Each crystal was relaxed beforehand in r²SCAN+rVV10 in VASP. The learned potential PET-MAD ranked its faces and endings, and with D3 chose the arrangement, and but for magnetic metals and some other magnets set the film's thinning and inner displacements and each slab's far face, which DFT holds as they are. r²SCAN+rVV10 in our DFT code (PAW, 480 eV, dipole correction) relaxed up to 6 Å on each side of the interface, and the same atoms of each slab alone, for up to three pairs of endings. The values are those of the pair with the highest work of separation less the cost of its two cuts, which is the potential's less what the bare slabs gain in DFT. Band edges are those of the unstrained bulk crystals in HSE06, plus any spin–orbit shift from r²SCAN in VASP, lined up by the atoms' potentials in each slab's middle, and followed to the interface along any field there.", "check_against_measurements": {"summary": "The valence offsets were compared with published measurements on 103 pairs, whatever face was measured, and the conduction offsets on 40, many of them derived from measured gaps. They were 0.91 and 0.93 eV off (root mean square). Half of the valence offsets were within 0.38 eV, but 19 missed by over 1 eV, and the worst by 3.9 eV. Sorted afterwards, those with a face that is said to be made neutral by a partly filled plane, or with a warning of a field, did no better than predicting no change, and those with a gap of over 6 eV were about 1.2 eV off. The work and the dipole are unchecked. About a fifth of the library was added after this comparison: most of its magnets, ordered alloys and semimetals, every crystal of over 24 atoms, and those with Pr, Nd or a noble gas.", "properties": {"valence offset": {"bar": "missed, with a mean error in a change of 0.92 eV, against a bar of 0.35 and 1.76 for predicting no change", "least_change_taken_as_resolved": "0.95 eV"}, "conduction offset": {"bar": "missed, with a mean error in a change of 0.70 eV, against a bar of 0.35 and 1.42 for predicting no change", "least_change_taken_as_resolved": "0.95 eV"}}}, "known_limit": "Our DFT code often warns that a k-mesh, which is shifted off Γ, lacks the crystal's symmetry. For 107 bulk crystals with that warning, the HSE06 gaps were within 0.1 eV of VASP's. Its effect on the slabs is untested.", "warnings": ["Nothing tests how far the two crystals would react in time, or whether this interface could be grown. Other faces, endings or oxygen contents can give very different values."], "caution": "Some of these results are doubtful; see the notes after them.", "substrate": {"formula": "Rb2S3", "space_group": "Cmc2_1", "lattice_lengths_A": [7.463, 10.368, 7.638], "face": "(100)", "cells_in_the_ending": 1, "outer_planes_before_relaxing": "S₂, Rb₄S₂ at 1.7 Å", "on_the_relaxed_bare_face": "each element's outermost atom lies at a depth of 0.0 Å for S and 1.3 Å for Rb", "hse06_gap_eV": 2.4, "r2scan_rvv10_gap_without_spin_orbit_coupling_eV": 1.59, "spin_orbit_coupling_included": true, "bare_ionisation_energy_eV": 5.28, "bare_electron_affinity_eV": 2.88}, "film": {"formula": "GaP", "space_group": "F-43m", "lattice_lengths_A": [5.434, 5.434, 5.434], "face": "(110)", "cells_in_the_ending": 1, "outer_planes_before_relaxing": "GaP, GaP at 1.9 Å", "on_the_relaxed_bare_face": "each element's outermost atom lies at a depth of 0.0 Å for P and 0.6 Å for Ga", "note": "The lattice lengths are the unstrained crystal's, and the bare levels the strained film's.", "hse06_gap_eV": 2.21, "r2scan_rvv10_gap_without_spin_orbit_coupling_eV": 1.79, "spin_orbit_coupling_included": true, "bare_ionisation_energy_eV": 5.67, "bare_electron_affinity_eV": 3.46}, "fit": "4 cells of GaP(110) on 1 of Rb₂S₃(100), with [1-10] along [001], in 79.2 Å² and 130 atoms; the film is strained by −0.6% and −4.6% in the plane and +2.1% along its normal", "values": {"valence_offset_eV": 0.72, "conduction_offset_eV": 0.54, "work_of_separation_J_per_m2": 0.64, "shortest_distance_across_A": 2.39, "interface_dipole_eV": 1.12, "alignment": "staggered (type II), with the lower conduction edge in Rb₂S₃ and the higher valence edge in GaP"}, "standard_errors": {}, "definitions": {"valence_offset_eV": "The film's valence edge less the substrate's.", "conduction_offset_eV": "The film's conduction edge less the substrate's.", "work_of_separation_J_per_m2": "The energy to part the interface into two relaxed slabs, with the film still strained.", "shortest_distance_across_A": "The shortest distance between an atom of the substrate and one of the film.", "interface_dipole_eV": "How far joining raises the film's levels against the substrate's, from where a common vacuum level puts them."}, "search": ["the learned potential PET-MAD, with D3's dispersion, relaxed 32 placings, and has a work of separation of 0.65 J/m² for this one", "Rb₂S₃ ends, before relaxing and in one cell of its face, in S₂, Rb₄S₂ at 1.7 Å", "GaP ends, before relaxing and in one cell of its face, in GaP, GaP at 1.9 Å"], "other_endings": [], "bonding": "shortest distance across 2.39 Å (Ga–S, the film's atom first); contacts within 1.17 times their covalent radii and 0.7 Å of both atoms' shortest: Ga–S 2.5 per nm² at 2.39 Å, P–Rb 7.6 per nm² at 3.30–3.72 Å, Ga–Rb 1.3 per nm² at 3.66 Å", "structure": {"cell_A": [[7.638, 0.0, 0.0], [0.0, 10.368, 0.0], [0.0, 0.0, 51.2]], "symbols": "S S Rb Rb Rb Rb S S S S S S Rb Rb Rb Rb S S S S S S Rb Rb Rb Rb S S S S S S Rb Rb Rb Rb S S S S S S Rb Rb Rb Rb S S S S Ga P Ga P Ga P Ga P Ga P Ga P Ga P Ga P Ga P Ga P Ga P Ga P Ga P Ga P Ga P Ga P Ga P Ga P Ga P Ga P Ga P Ga P Ga P Ga P Ga P Ga P Ga P Ga P Ga P Ga P Ga P Ga P Ga P Ga P Ga P Ga P Ga P Ga P Ga P Ga P", "substrate_atoms": 50, "positions_from_the_learned_potential_A": [[6.47, 3.04, 6.73], [2.65, 7.33, 6.73], [3.85, 9.7, 8.57], [0.04, 0.66, 8.56], [5.61, 6.09, 8.04], [1.79, 4.27, 8.04], [1.47, 7.5, 8.41], [5.3, 2.86, 8.42], [2.61, 6.86, 10.05], [6.44, 3.51, 10.05], [6.4, 8.59, 10.38], [2.59, 1.79, 10.38], [3.8, 4.44, 12.08], [7.62, 5.93, 12.08], [5.51, 1.08, 12.08], [1.69, 9.28, 12.08], [1.4, 2.13, 12.08], [5.22, 8.23, 12.08], [2.57, 1.68, 13.75], [6.39, 8.69, 13.75], [6.39, 3.5, 14.14], [2.57, 6.86, 14.14], [3.8, 9.63, 15.81], [7.62, 0.74, 15.81], [5.51, 6.27, 15.81], [1.69, 4.1, 15.81], [1.4, 7.32, 15.81], [5.22, 3.05, 15.81], [2.57, 6.86, 17.48], [6.39, 3.5, 17.48], [6.39, 8.69, 17.87], [2.57, 1.68, 17.87], [3.84, 4.49, 19.57], [7.62, 5.87, 19.56], [5.57, 1.08, 19.6], [1.71, 9.3, 19.48], [1.4, 2.16, 19.53], [5.21, 8.18, 19.52], [2.65, 1.83, 21.19], [6.37, 8.5, 21.23], [6.5, 3.46, 21.86], [2.53, 6.93, 21.6], [3.94, 9.73, 23.19], [0.29, 0.4, 22.99], [5.8, 6.1, 23.84], [1.81, 4.17, 23.42], [1.39, 7.52, 23.22], [5.04, 2.87, 23.22], [2.61, 6.91, 24.82], [5.83, 1.77, 24.78], [4.02, 0.77, 43.86], [2.11, 1.9, 44.47], [2.12, 2.99, 42.36], [4.03, 9.5, 42.24], [4.02, 0.41, 40.29], [2.11, 1.74, 40.34], [2.11, 2.98, 38.36], [4.02, 9.49, 38.36], [4.02, 0.39, 36.39], [2.11, 1.71, 36.4], [2.11, 2.98, 34.43], [4.02, 9.49, 34.43], [4.02, 0.39, 32.47], [2.11, 1.71, 32.47], [2.11, 3.0, 30.54], [4.02, 9.51, 30.51], [4.04, 0.42, 28.53], [2.11, 1.71, 28.58], [2.1, 3.39, 27.0], [4.0, 9.66, 26.5], [4.02, 5.96, 43.86], [2.11, 7.08, 44.47], [2.12, 8.17, 42.36], [4.03, 4.31, 42.24], [4.02, 5.6, 40.29], [2.11, 6.92, 40.34], [2.11, 8.17, 38.36], [4.02, 4.3, 38.36], [4.02, 5.58, 36.39], [2.11, 6.89, 36.4], [2.11, 8.17, 34.43], [4.02, 4.3, 34.43], [4.02, 5.58, 32.47], [2.11, 6.89, 32.47], [2.11, 8.19, 30.53], [4.03, 4.3, 30.51], [4.01, 5.58, 28.53], [2.11, 6.9, 28.59], [2.14, 8.27, 26.72], [4.03, 4.48, 26.46], [0.2, 0.77, 43.86], [5.93, 1.9, 44.47], [5.94, 2.99, 42.36], [0.21, 9.5, 42.24], [0.21, 0.41, 40.29], [5.93, 1.74, 40.34], [5.93, 2.98, 38.36], [0.2, 9.49, 38.36], [0.2, 0.39, 36.39], [5.93, 1.71, 36.4], [5.93, 2.98, 34.43], [0.2, 9.49, 34.43], [0.2, 0.39, 32.47], [5.93, 1.71, 32.47], [5.95, 2.99, 30.52], [0.2, 9.52, 30.48], [0.21, 0.37, 28.45], [5.96, 1.72, 28.57], [5.91, 3.13, 26.71], [0.23, 9.59, 26.35], [0.2, 5.96, 43.86], [5.93, 7.08, 44.47], [5.94, 8.17, 42.36], [0.21, 4.31, 42.24], [0.21, 5.6, 40.29], [5.93, 6.92, 40.34], [5.93, 8.17, 38.36], [0.2, 4.3, 38.36], [0.2, 5.58, 36.39], [5.93, 6.89, 36.4], [5.93, 8.17, 34.43], [0.2, 4.3, 34.43], [0.2, 5.58, 32.47], [5.93, 6.89, 32.47], [5.94, 8.19, 30.54], [0.2, 4.33, 30.5], [0.21, 5.58, 28.49], [5.93, 6.9, 28.59], [5.93, 8.56, 27.0], [0.16, 4.47, 26.42]], "relaxed_positions_A": [[6.47, 3.04, 6.73], [2.65, 7.33, 6.73], [3.85, 9.7, 8.57], [0.04, 0.66, 8.56], [5.61, 6.09, 8.04], [1.79, 4.27, 8.04], [1.47, 7.5, 8.41], [5.3, 2.86, 8.42], [2.61, 6.86, 10.05], [6.44, 3.51, 10.05], [6.4, 8.59, 10.38], [2.59, 1.79, 10.38], [3.8, 4.44, 12.08], [7.62, 5.93, 12.08], [5.51, 1.08, 12.08], [1.69, 9.28, 12.08], [1.4, 2.13, 12.08], [5.22, 8.23, 12.08], [2.57, 1.68, 13.75], [6.39, 8.69, 13.75], [6.39, 3.5, 14.14], [2.57, 6.86, 14.14], [3.8, 9.63, 15.81], [7.62, 0.74, 15.81], [5.51, 6.27, 15.81], [1.69, 4.1, 15.81], [1.4, 7.32, 15.81], [5.22, 3.05, 15.81], [2.57, 6.86, 17.48], [6.39, 3.5, 17.48], [6.39, 8.69, 17.87], [2.57, 1.68, 17.87], [3.85, 4.5, 19.57], [7.62, 5.87, 19.59], [5.57, 1.1, 19.63], [1.71, 9.3, 19.5], [1.39, 2.16, 19.53], [5.2, 8.2, 19.53], [2.66, 1.86, 21.17], [6.4, 8.51, 21.22], [6.53, 3.49, 21.85], [2.56, 6.91, 21.58], [3.96, 9.69, 23.17], [0.33, 0.41, 23.02], [5.8, 6.1, 23.85], [1.83, 4.17, 23.44], [1.39, 7.52, 23.18], [5.03, 2.86, 23.17], [2.61, 6.91, 24.8], [5.77, 1.75, 24.75], [4.02, 0.78, 43.88], [2.11, 1.9, 44.49], [2.12, 2.99, 42.37], [4.03, 9.5, 42.26], [4.02, 0.42, 40.3], [2.11, 1.74, 40.35], [2.11, 2.99, 38.37], [4.02, 9.49, 38.37], [4.02, 0.4, 36.41], [2.11, 1.71, 36.41], [2.11, 2.99, 34.45], [4.02, 9.49, 34.45], [4.02, 0.4, 32.48], [2.11, 1.71, 32.48], [2.1, 3.0, 30.55], [4.02, 9.51, 30.51], [4.04, 0.41, 28.53], [2.11, 1.71, 28.58], [2.09, 3.38, 27.01], [3.98, 9.67, 26.48], [4.02, 5.96, 43.88], [2.11, 7.09, 44.49], [2.12, 8.17, 42.37], [4.03, 4.31, 42.26], [4.02, 5.6, 40.3], [2.11, 6.92, 40.35], [2.11, 8.17, 38.37], [4.02, 4.31, 38.37], [4.02, 5.58, 36.41], [2.11, 6.9, 36.41], [2.11, 8.17, 34.45], [4.02, 4.31, 34.45], [4.02, 5.58, 32.48], [2.11, 6.9, 32.48], [2.11, 8.18, 30.53], [4.03, 4.31, 30.51], [4.0, 5.57, 28.52], [2.1, 6.9, 28.58], [2.13, 8.28, 26.71], [4.03, 4.48, 26.43], [0.2, 0.78, 43.88], [5.93, 1.9, 44.49], [5.94, 2.99, 42.37], [0.21, 9.5, 42.26], [0.21, 0.42, 40.3], [5.93, 1.74, 40.35], [5.93, 2.99, 38.37], [0.2, 9.49, 38.37], [0.2, 0.4, 36.41], [5.93, 1.71, 36.41], [5.93, 2.99, 34.45], [0.2, 9.49, 34.45], [0.2, 0.4, 32.48], [5.93, 1.71, 32.48], [5.94, 2.99, 30.53], [0.2, 9.51, 30.49], [0.2, 0.36, 28.45], [5.95, 1.72, 28.56], [5.91, 3.12, 26.7], [0.23, 9.6, 26.34], [0.2, 5.96, 43.88], [5.93, 7.09, 44.49], [5.94, 8.17, 42.37], [0.21, 4.31, 42.26], [0.21, 5.6, 40.3], [5.93, 6.92, 40.35], [5.93, 8.17, 38.37], [0.2, 4.31, 38.37], [0.2, 5.58, 36.41], [5.93, 6.9, 36.41], [5.93, 8.17, 34.45], [0.2, 4.31, 34.45], [0.2, 5.58, 32.48], [5.93, 6.9, 32.48], [5.93, 8.19, 30.55], [0.2, 4.33, 30.5], [0.21, 5.57, 28.49], [5.93, 6.89, 28.58], [5.92, 8.57, 27.0], [0.16, 4.46, 26.4]], "largest_force_eV_per_A": 0.038}, "notes_on_the_results": {"warnings": ["The joined cell has rearranged, moving an atom of S in Rb₂S₃ by 1.9 Å, and another search could end elsewhere."]}, "run_times": ["structure search with the learned potential PET-MAD and D3 (130 atoms): 293 s on 16 vCPUs (AMD EPYC).", "r²SCAN+rVV10 potentials and edges of a bulk crystal in our DFT code, 2 runs (2 to 10 atoms): 3 to 9 s each on 16 vCPUs (AMD EPYC).", "HSE06 band edges of a bulk crystal in our DFT code, 2 runs (2 to 10 atoms): 8 to 13 s each on 16 vCPUs (AMD EPYC, Intel Xeon).", "r²SCAN+rVV10 relaxation of a slab in our DFT code, 3 runs (50 to 130 atoms): 57 to 281 s each on 16 vCPUs (Intel Xeon).", "r²SCAN+rVV10 single point of a slab in our DFT code, 3 runs (50 to 130 atoms): 33 to 139 s each on 16 vCPUs (Intel Xeon)."]}